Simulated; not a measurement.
{"series": "Adsorption of the compounds MF4 on Ru(0001), with a full layer of H in fcc hollows", "what_changes": "the central atom M", "about": "These values are gathered from the members' own records, and the series may have further members that aren't given here. A pair of members is compared in the methods that have both. The methods disagree on it if two put it in opposite orders, each by more than any stated margin, and it's otherwise too close to tell if one is within that margin. Signs are counted likewise. A percentage is null where the mean size is within the margin. Agreement between methods doesn't show that they're right.", "quantities": [{"quantity": "adsorption energy, in eV", "methods_and_checks": ["Plane-wave PAW DFT, with one adsorbate in a periodic slab's cell. A learned potential proposed the poses, r²SCAN+rVV10 relaxed the best, and the other functionals took its lowest structure, which they relaxed again on metals and left as it was elsewhere, so another form may be lower in them. Each value is for the lowest structure found in which the adsorbate stays whole, counted from the clean slab and the free adsorbate, and is negative for binding. A member that reacted in every start, or in effect in its lowest structure, is missing. Reactions weren't searched for and no barrier was calculated, so a member with no remark on a lower product may be only metastable too. Members can also differ in their cell, as each one's coverage shows, and unlike surfaces in their slab's thickness and in how fully they're ended."], "members": [{"member": "CF4", "note": "1.0 per nm²; no bond to the surface; its class is unchecked against measurements", "r²SCAN+rVV10": -0.22, "rev-vdW-DF2": -0.16, "vdW-DF2": -0.18}, {"member": "SiF4", "note": "1.0 per nm²; no bond to the surface; its class is unchecked against measurements", "r²SCAN+rVV10": -0.28, "rev-vdW-DF2": -0.2, "vdW-DF2": -0.22}, {"member": "SF4", "note": "1.0 per nm²; no bond to the surface; its class is unchecked against measurements", "r²SCAN+rVV10": -0.33, "rev-vdW-DF2": -0.25, "vdW-DF2": -0.27}, {"member": "TiF4", "note": "1.0 per nm²; no bond to the surface; its class is unchecked against measurements", "r²SCAN+rVV10": -0.33, "rev-vdW-DF2": -0.22, "vdW-DF2": -0.25}, {"member": "HfF4", "note": "1.0 per nm²; no bond to the surface; its class is unchecked against measurements", "r²SCAN+rVV10": -0.44, "rev-vdW-DF2": -0.28, "vdW-DF2": -0.31}], "agreement": {"margin": 0.05, "all methods": {"on_each_member's_sign": {"agree": 5, "disagree": 0}, "on_each_pair's_order": {"agree": 5, "disagree": 0, "too_close_to_tell": 5}}, "rev-vdW-DF2 against r²SCAN+rVV10": {"on_each_member's_sign": {"agree": 5, "disagree": 0}, "on_each_pair's_order": {"agree": 5, "disagree": 0, "too_close_to_tell": 5}, "mean_difference": 0.098, "mean_absolute_difference_as_percent_of_the_mean_size": 30.6, "mean_absolute_difference_in_changes_between_members_as_percent_of_their_mean_size": 46.9}, "vdW-DF2 against r²SCAN+rVV10": {"on_each_member's_sign": {"agree": 5, "disagree": 0}, "on_each_pair's_order": {"agree": 5, "disagree": 0, "too_close_to_tell": 5}, "mean_difference": 0.074, "mean_absolute_difference_as_percent_of_the_mean_size": 23.1, "mean_absolute_difference_in_changes_between_members_as_percent_of_their_mean_size": 40.8}}}]}